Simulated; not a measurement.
{"series": "Wet etching of GeH₂(SiH₃)–SiH₃ by HO₂⁻, as an oxidant", "what_changes": "the number of explicit waters", "about": "These values are gathered from the members' own records, and the series may have further members that aren't given here. A pair of members is compared in the methods that have both. The methods disagree on it if two put it in opposite orders, each by more than any stated margin, and it's otherwise too close to tell if one is within that margin. Signs are counted likewise. A percentage is null where the mean size is within the margin. Agreement between methods doesn't show that they're right.", "quantities": [{"quantity": "the free-energy barrier at 25 °C, in kJ/mol, as the largest rise from the separate reactants, their complex or an intermediate", "methods_and_checks": ["Each cluster is a free molecule, whose name gives the bond that breaks after a dash, or as atoms 1 and 2 of its SMILES, and one step's rate isn't a film's etch rate. The functionals' values are def2-TZVPD single points by PySCF 2.15.1, in SMD water unless another continuum is named, on B3LYP-D4's structures, which a learned potential proposed, and with B3LYP-D4's vibrations. Any CCSD(T) is Psi4 1.11's DLPNO, with MP2's correction to the basis limit and ωB97M-V's solvation. The separate reactants are the cluster alone, and the etchant with its waters, each at 1 mol/L but for water, which is pure. Every method's barrier is along the path whose top is the lowest found by ωB97M-V, though it may start from a minimum beside that path, and every method's highest free energy is on that same path, which needn't be the lowest by the other methods. These calculations missed their check against measurements. ωB97M-V's barriers are 13 kJ/mol (17%) off on average for molecules in water, and order 49 of 53 clearly different pairs rightly, but its differences are about as far off as the measured ones are large. Against films' etch rates it's 27 kJ/mol (30%) off for Si, Ge and their compounds, and 44 (54%) too low for metals' oxides. It orders only 24 of 35 clear pairs of films rightly, and wrongly makes nitride faster than silica in dilute HF, and Ge slower than Si in H₂O₂.", {"for": ["no further water molecules", "1 further water molecule"], "about": "The continuum alone hydrates a small ion too weakly, so with few waters the separate reactants lie too high, by tens of kJ/mol where there are none, and the levels above them are too low. The barrier can still be much higher, with so little water to carry a proton or hydrate the group that leaves."}, "In our oxidations by peroxides, ωB97M-V is on average 14 kJ/mol (about 12% of the barrier) above CCSD(T) at 100 highest saddles whose O–O is over 1.7 Å, by up to 49, but on average level with it at 292 shorter ones. So a barrier with a long O–O is probably too high, and its choice between two mechanisms with unlike O–O lengths is unreliable.", "The products' complex is the lowest oxidised form that was found, which may lie further steps beyond the last saddle."], "members": [{"member": "no further water molecules", "note": "Oxidation in several steps.", "ωB97M-V": 35.1, "PBE0-D3(BJ)": 30.2, "r²SCAN-D4": 25.2, "LC-ωPBE-D3(BJ)": 43.8, "CCSD(T)": 29.8, "ωB97M-V in C-PCM": 38.1}, {"member": "1 further water molecule", "note": "Oxidation in several steps.", "ωB97M-V": 33.4, "PBE0-D3(BJ)": 31.0, "r²SCAN-D4": 28.6, "LC-ωPBE-D3(BJ)": 58.5, "CCSD(T)": 32.0, "ωB97M-V in C-PCM": 35.7}, {"member": "2 further water molecules", "note": "Oxidation in several steps. Its record lists a doubt.", "ωB97M-V": 48.9, "PBE0-D3(BJ)": 42.5, "r²SCAN-D4": 32.7, "LC-ωPBE-D3(BJ)": 74.1, "CCSD(T)": 39.7, "ωB97M-V in C-PCM": 39.6}, {"member": "3 further water molecules", "note": "Oxidation in several steps.", "ωB97M-V": 57.6, "PBE0-D3(BJ)": 50.1, "r²SCAN-D4": 46.1, "LC-ωPBE-D3(BJ)": 84.0, "CCSD(T)": 52.4, "ωB97M-V in C-PCM": 50.2}, {"member": "4 further water molecules", "note": "Oxidation in several steps.", "ωB97M-V": 63.9, "PBE0-D3(BJ)": 65.7, "LC-ωPBE-D3(BJ)": 95.0, "ωB97M-V in C-PCM": 52.0}, {"member": "6 further water molecules", "note": "Oxidation in several steps.", "ωB97M-V": 64.6, "PBE0-D3(BJ)": 52.5, "r²SCAN-D4": 42.8, "LC-ωPBE-D3(BJ)": 93.7, "ωB97M-V in C-PCM": 50.8}]}, {"quantity": "the path's highest free energy above the separate reactants at 25 °C, in kJ/mol", "methods_and_checks": ["Each cluster is a free molecule, whose name gives the bond that breaks after a dash, or as atoms 1 and 2 of its SMILES, and one step's rate isn't a film's etch rate. The functionals' values are def2-TZVPD single points by PySCF 2.15.1, in SMD water unless another continuum is named, on B3LYP-D4's structures, which a learned potential proposed, and with B3LYP-D4's vibrations. Any CCSD(T) is Psi4 1.11's DLPNO, with MP2's correction to the basis limit and ωB97M-V's solvation. The separate reactants are the cluster alone, and the etchant with its waters, each at 1 mol/L but for water, which is pure. Every method's barrier is along the path whose top is the lowest found by ωB97M-V, though it may start from a minimum beside that path, and every method's highest free energy is on that same path, which needn't be the lowest by the other methods. These calculations missed their check against measurements. ωB97M-V's barriers are 13 kJ/mol (17%) off on average for molecules in water, and order 49 of 53 clearly different pairs rightly, but its differences are about as far off as the measured ones are large. Against films' etch rates it's 27 kJ/mol (30%) off for Si, Ge and their compounds, and 44 (54%) too low for metals' oxides. It orders only 24 of 35 clear pairs of films rightly, and wrongly makes nitride faster than silica in dilute HF, and Ge slower than Si in H₂O₂.", {"for": ["no further water molecules", "1 further water molecule"], "about": "The continuum alone hydrates a small ion too weakly, so with few waters the separate reactants lie too high, by tens of kJ/mol where there are none, and the levels above them are too low. The barrier can still be much higher, with so little water to carry a proton or hydrate the group that leaves."}, "In our oxidations by peroxides, ωB97M-V is on average 14 kJ/mol (about 12% of the barrier) above CCSD(T) at 100 highest saddles whose O–O is over 1.7 Å, by up to 49, but on average level with it at 292 shorter ones. So a barrier with a long O–O is probably too high, and its choice between two mechanisms with unlike O–O lengths is unreliable.", "The products' complex is the lowest oxidised form that was found, which may lie further steps beyond the last saddle."], "members": [{"member": "no further water molecules", "ωB97M-V": 27.0, "PBE0-D3(BJ)": 30.2, "r²SCAN-D4": 25.2, "LC-ωPBE-D3(BJ)": 36.7, "CCSD(T)": 29.8, "ωB97M-V in C-PCM": 29.6}, {"member": "1 further water molecule", "ωB97M-V": 33.1, "PBE0-D3(BJ)": 31.0, "r²SCAN-D4": 28.6, "LC-ωPBE-D3(BJ)": 58.5, "CCSD(T)": 32.0, "ωB97M-V in C-PCM": 33.8}, {"member": "2 further water molecules", "ωB97M-V": 48.9, "PBE0-D3(BJ)": 42.5, "r²SCAN-D4": 32.7, "LC-ωPBE-D3(BJ)": 74.1, "CCSD(T)": 39.7, "ωB97M-V in C-PCM": 39.6}, {"member": "3 further water molecules", "ωB97M-V": 57.6, "PBE0-D3(BJ)": 50.1, "r²SCAN-D4": 46.1, "LC-ωPBE-D3(BJ)": 84.0, "CCSD(T)": 52.4, "ωB97M-V in C-PCM": 50.2}, {"member": "4 further water molecules", "ωB97M-V": 63.9, "PBE0-D3(BJ)": 65.7, "LC-ωPBE-D3(BJ)": 95.0, "ωB97M-V in C-PCM": 52.0}, {"member": "6 further water molecules", "ωB97M-V": 64.6, "PBE0-D3(BJ)": 52.5, "r²SCAN-D4": 42.8, "LC-ωPBE-D3(BJ)": 93.7, "ωB97M-V in C-PCM": 50.8}]}]}